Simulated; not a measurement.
{"formula": "NaHAt", "space_group": "P-1", "property": "Bader charges", "method": {"name": "r²SCAN+rVV10, with Bader's analysis of the density", "program": "our DFT code", "known_error": "In our tests on over 100 crystals, our DFT code's and VASP's mean charges of an element differed by 0.01 e in the median, and by about 0.3 e at most, in perchlorates, where our DFT code's match a calculation with all the electrons."}, "notes": ["A Bader charge is not an oxidation state: in a salt it's usually smaller, and in an alloy it also counts how the atoms share the space.", "Our own script averages the atoms' charges, and gives any maximum of the density on a bond between two like atoms of a non-metal or metalloid to those atoms.", "The values leave out spin–orbit coupling.", "The remaining notes are on the crystal's structure and ground state.", "Nearly all the compounds of At from which the hull is built are copies of like elements' compounds, so a missing competing phase is likelier than usual.", "Spin–orbit coupling, left out unless a result names it, is strong in At. In our r²SCAN tests it raised four astatides' formation energies by 0.2 eV per At atom, lowered KAtF₄'s by as much, and narrowed the astatides' gaps by up to 0.9 eV.", "The gap in r²SCAN+rVV10 is typically 20 to 30% too narrow, by our tests.", "With spin–orbit coupling a gap in r²SCAN+rVV10 is usually too narrow, so it needn't be nearer the real one than the gap without."], "structure": {"cell": {"a": 5.326, "b": 5.673, "c": 6.608, "alpha": 88.06, "beta": 89.66, "gamma": 62.95}, "sites": [["Na", "2i", 0.1585, 0.1902, 0.245], ["H", "2i", 0.4768, 0.5574, 0.0339], ["At", "2i", 0.1661, 0.172, 0.744]], "relaxed_in": "r²SCAN+rVV10", "starting_structure": "a guess, made by putting other elements into another crystal's structure, with its cell estimated from like compounds, by learned potentials and a fit to DFT's volumes"}, "values": {"mean_charges_e": {"Na": 0.86, "H": -0.03, "At": -0.83}, "mean_basin_volumes_Å3": {"Na": 11.3, "H": 9.4, "At": 64.4}}, "ground_state": {"method": "r²SCAN+rVV10", "program": "our DFT code", "energy_above_hull_meV_per_atom": 52, "magnetic_order": "none"}, "notes_on_the_results": {"notes": ["The basins leave out 4% of the cell, where the density is under 0.001 electrons per bohr³."]}, "run_times": {"this_property": ["Our DFT code, r²SCAN+rVV10 single point with Bader charges (6 atoms, 252 k-points): 13 s on 16 vCPUs (Intel Xeon)."]}}